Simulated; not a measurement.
{"formula": "Gd2Ir2Be", "space_group": "Immm", "property": "Bader charges", "method": {"name": "r²SCAN, with Bader's analysis of the density", "program": "our DFT code", "known_error": "In our tests on over 100 crystals, our DFT code's and VASP's mean charges of an element differed by 0.01 e in the median, and by about 0.3 e at most, in perchlorates, where our DFT code's match a calculation with all the electrons."}, "notes": ["A Bader charge is not an oxidation state: in a salt it's usually smaller, and in an alloy it also counts how the atoms share the space.", "Our own script averages the atoms' charges, and gives any maximum of the density on a bond between two like atoms of a non-metal or metalloid to those atoms.", "Electrons between the atoms, as in an electride, count as an atom's unless the density has a maximum there.", "The values leave out spin–orbit coupling.", "The remaining notes are on the crystal's structure and ground state.", "r²SCAN can choose the wrong magnetic order in a metal."], "values": {"mean_charges_e": {"Gd": 1.47, "Ir": -2.21, "Be": 1.47}, "mean_basin_volumes_Å3": {"Gd": 17.4, "Ir": 28.6, "Be": 3.3}}, "structure": {"cell": {"a": 3.784, "b": 5.803, "c": 8.691}, "sites": [["Gd", "4i", 0, 0, 0.3048], ["Ir", "4g", 0, 0.2436, 0], ["Be", "2b", 0, 0.5, 0.5]], "relaxed_in": "r²SCAN", "starting_structure": "a guess, made by putting other elements into another crystal's structure, and relaxing or resizing it with learned potentials"}, "ground_state": {"method": "r²SCAN", "program": "our DFT code", "energy_above_hull_meV_per_atom": 0, "magnetic_order": "ferromagnetic"}, "run_times": {"this_property": ["Our DFT code, r²SCAN single point with Bader charges (5 atoms, 1,152 k-points, spin-polarised): 50 s on 4 vCPUs (AMD EPYC)."]}}